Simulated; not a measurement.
{"formula": "Ba3Rh2MoO9", "space_group": "P6_3/mmc", "property": "lattice thermal conductivity", "of": {"temperature_K": 300}, "method": {"name": "the phonons' Boltzmann equation with three-phonon, four-phonon and isotope scattering, and wave-like tunnelling between branches, on forces from r²SCAN", "program": "The DFT code, phono3py 4.13 and FourPhonon 1.3, with our own scripts for the force constants", "known_error": "In our test of r²SCAN near 300 K on 44 crystals that are bonded in three dimensions, it lay typically 13% above single crystals' measured values and 50% above polycrystals', and one in ten was off by a factor of 2."}, "notes": ["The crystal is taken as perfectly ordered, and any mixing of its elements on one kind of site, as in a solid solution, would usually lower the conductivity, and greatly if their masses differ widely.", "The conductivity is a mean over directions, for the perfect lattice as it is at 0 K, whether or not that survives to this temperature.", "The force constants were fitted to the forces in 44 randomly displaced supercells, with Born charges found by perturbation theory with r²SCAN.", "The strongest bonds set the cubic forces' share, which says little of a loosely held atom.", "The carriers' medians are weighted by the heat that each mode carries, and that of the free path needn't be the product of the other two. These medians follow whichever modes still carry the heat, so more scattering can raise them.", "Branches are counted from the lowest at each wavevector.", "The phonons' mesh has 147 wavevectors, and a listed mode's share of the heat is that of all its equivalent wavevectors together. The modes nearest Γ also stand for the longer waves that the mesh misses, so their shares, and those of the lowest frequencies, depend on the mesh.", "Tunnelling between branches is in the conductivity, and is left out of the shares of the heat and of the medians.", "An element's sites are numbered in the order in which the structure lists them.", "Wavevectors q are in the reciprocal axes of the conventional cell.", "The remaining notes are on the crystal's structure and ground state.", "In our tests on compounds of Rh, Ir, Pd, Pt or Au with oxygen or a halogen, the gap in r²SCAN was typically 30 to 50% narrower than HSE06's, which may itself be too wide."], "structure": {"cell": {"a": 5.721, "c": 14.302}, "sites": [["Ba", "2b", 0, 0, 0.25], ["Ba", "4f", "1/3", "2/3", 0.0971], ["Rh", "4f", "1/3", "2/3", 0.6561], ["Mo", "2a", 0, 0, 0], ["O", "6h", 0.515, 0.03, 0.25], ["O", "12k", 0.1592, 0.3184, 0.5768]], "relaxed_in": "r²SCAN", "starting_structure": "a guess, made by putting other elements into another crystal's structure, and relaxing or resizing it with learned potentials"}, "values": {"conductivity_W_per_m_K": 4.3, "conductivity_by_axis_W_per_m_K": {"a": 4.2, "b": 4.2, "c": 4.6}, "isotopically_pure_conductivity_W_per_m_K": 4.4, "conductivity_in_100_nm_grains_W_per_m_K": 3.3, "conductivity_by_axis_within_one_100_nm_grain_W_per_m_K": {"a": 3.1, "b": 3.1, "c": 3.7}, "frequency_below_which_heat_is_carried_in_100_nm_grains_cm-1": {"50%": 85, "90%": 238}, "percent_of_heat_by_the_lowest_three_branches_in_100_nm_grains": 37, "lattice_thermal_diffusivity_mm2_per_s": 1.8, "isochoric_heat_capacity_MJ_per_m3_K": 2.44, "heat_carriers": {"median_free_path_nm": 23, "median_speed_km_per_s": 2.6, "median_lifetime_ps": 8.3, "percent_of_heat_capacity_that_carries_half_the_heat": 1.2}, "frequency_below_which_heat_is_carried_cm-1": {"50%": 64, "90%": 213}, "percent_of_heat_by_frequency_cm-1": {"0 to 50": 28, "50 to 100": 38, "100 to 150": 10, "150 to 200": 11, "200 to 250": 6, "250 to 300": 2, "over 300": 5}, "percent_of_heat_by_branch": {"1": 13, "2": 17, "3": 19, "4": 4, "5": 5, "6": 1, "7 to 90": 40}, "modes_that_carry_the_most_heat": [{"branch": 3, "at": "q = (1/7, 0, 0)", "equivalent_wavevectors": 6, "frequency_cm-1": 54, "speed_km_per_s": 5.3, "lifetime_ps": 20, "percent_of_heat": 11.3}, {"branch": 1, "at": "q = (1/7, 0, 1/3)", "equivalent_wavevectors": 12, "frequency_cm-1": 37, "speed_km_per_s": 2.9, "lifetime_ps": 19, "percent_of_heat": 5.5}, {"branch": 2, "at": "q = (1/7, 0, 0)", "equivalent_wavevectors": 6, "frequency_cm-1": 30, "speed_km_per_s": 3.0, "lifetime_ps": 28, "percent_of_heat": 5.2}, {"branch": 3, "at": "q = (0, 0, 1/3)", "equivalent_wavevectors": 2, "frequency_cm-1": 45, "speed_km_per_s": 5.3, "lifetime_ps": 28, "percent_of_heat": 5.0}, {"branch": 2, "at": "q = (1/7, 0, 1/3)", "equivalent_wavevectors": 12, "frequency_cm-1": 39, "speed_km_per_s": 2.8, "lifetime_ps": 17, "percent_of_heat": 4.6}, {"branch": 5, "at": "q = (1/7, 0, 1/3)", "equivalent_wavevectors": 12, "frequency_cm-1": 67, "speed_km_per_s": 4.6, "lifetime_ps": 5.8, "percent_of_heat": 4.2}, {"branch": 1, "at": "q = (1/7, 0, 0)", "equivalent_wavevectors": 6, "frequency_cm-1": 28, "speed_km_per_s": 2.9, "lifetime_ps": 16, "percent_of_heat": 2.8}, {"branch": 2, "at": "q = (1/7, 1/7, 1/3)", "equivalent_wavevectors": 12, "frequency_cm-1": 54, "speed_km_per_s": 2.6, "lifetime_ps": 10, "percent_of_heat": 1.9}], "heat_capacity_weighted_anharmonic_linewidth_percent_of_frequency": 1.3, "cubic_forces_at_classical_thermal_displacements_percent_of_harmonic": 14, "four_phonon_percent_of_heat_carrying_phonons_scattering": 9, "tunnelling_percent_of_conductivity": 10}, "ground_state": {"method": "r²SCAN", "program": "dft", "energy_above_hull_meV_per_atom": 0, "magnetic_order": "none"}, "notes_on_the_results": {"notes": ["The conductivity would be 12% higher without four-phonon scattering, and unchanged in the relaxation-time approximation.", "Our own correction for the longest sound waves, which phono3py's mesh samples poorly, gives 15% of the conductivity.", "The grains' walls are taken to scatter every phonon. The conductivity in grains includes 0.41 W/(m K) of tunnelling, which was calculated again with the walls' scattering added to the modes' widths. The values by axis within one grain include tunnelling.", "Tunnelling isn't calculated again for the mean values without four-phonon scattering and with one isotope of each element, but is held at 0.41 W/(m K).", "By the fitted force constants, the lowest optical mode at Γ is 61 cm⁻¹, moving the atoms mostly perpendicular to c, with 52% of its kinetic energy on Ba (52% on Ba2), 18% on Mo, 17% on O (16% on O2) and 13% on Rh; and the lowest mode of the waves that double the cell, at A, is 34 cm⁻¹, moving the atoms mostly perpendicular to c, with 51% of its kinetic energy on Ba (35% on Ba2 and 15% on Ba1), 21% on Rh, 17% on O (12% on O2) and 12% on Mo. Under 40 cm⁻¹ the fit can be off by tens of cm⁻¹, and can hide a weak instability. A mode can be low because its atoms are heavy, so these shares needn't show which atom is held most loosely.", "A separate calculation of its harmonic spectrum, by frozen waves, found no imaginary mode at its own wavevectors."]}, "run_times": {"this_property": ["Drawing of randomly displaced supercells: 3 s on 4 vCPUs (AMD EPYC).", "r²SCAN single point, 48 runs: from 18 s (120 atoms, 3 k-points) to 71 s (150 atoms, 2×2×2 k-mesh) on 16 vCPUs, summing to 27 min.", "r²SCAN DFPT permittivity and Born charges with their ground state (30 atoms, 108 k-points, further k-points of its own for the field's response): 27 s on 16 vCPUs (AMD EPYC).", "phono3py and FourPhonon, phonon Boltzmann transport with three-phonon scattering and randomly sampled four-phonon processes, after a fit of force constants to given forces (30 atoms, 147 three-phonon q-points): 3.8 min on 16 vCPUs (AMD EPYC).", "Together these used 8.4 vCPU-hours."]}}